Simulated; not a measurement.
{"material": "C2/m NbAs₂(001) on P-3m1 MgBe₂N₂(10-11)", "family": "metals on semiconductors and insulators", "design": {"substrate": "MgBe2N2", "film": "NbAs2", "fit": 1}, "method": "One abrupt interface between two stoichiometric slabs in vacuum, at 0 K, with the film strained to the substrate. Indices are on the axes of each space group's standard setting. Each crystal was relaxed beforehand in r²SCAN+rVV10 in VASP. The learned potential PET-MAD ranked its faces and endings, and with D3 chose the arrangement, and but for magnetic metals and some other magnets set the film's thinning and inner displacements and each slab's far face, which DFT holds as they are. r²SCAN+rVV10 in our DFT code (PAW, 480 eV, dipole correction) relaxed up to 6 Å on each side of the interface, and the same atoms of each slab alone, for up to three pairs of endings. The values are those of the pair with the highest work of separation less the cost of its two cuts, which is the potential's less what the bare slabs gain in DFT. Band edges are those of the unstrained bulk crystals in HSE06, plus any spin–orbit shift from r²SCAN in VASP, lined up by the atoms' potentials in each slab's middle, and followed to the interface along any field there.", "check_against_measurements": {"summary": "The barriers were compared with published measurements on 249 pairs, whatever face was measured and with a pair's two barriers related by its measured gap, and were 0.45 eV off for electrons and 0.53 for holes (root mean square), with the largest misses on wide gaps. Their differences between two substrates under one metal beat predicting none, though for electrons only narrowly without the gaps of over 5 eV, but those between two metals on one substrate didn't: they were 0.44 eV off against 0.38, though 70% of those measured at 0.2 eV or more had the right sign. The works were compared with those of 62 pairs, mostly from liquid drops on ceramics or glass and then raised by 28% (the median by which the solid metals' calculated surface energies exceed their liquids' measured surface tensions), and were 0.76 J/m² too high on average, most of all on nitrides, SiC and diamond, and their differences were worse than predicting none (1.04 against 0.54 J/m²). The dipole is unchecked. Where two metals' barriers were calculated to differ by 0.65 eV or more, the measured difference was typically a third of that, so a ranking of metals is the calculation's, and may not hold in real contacts. The 25 electron barriers that were calculated at 0.6 eV or less, with 1.5 eV or more for holes, were 0.5 eV too low on average. About a fifth of the library was added after this comparison: most of its magnets, ordered alloys and semimetals, every crystal of over 24 atoms, and those with Pr, Nd or a noble gas. Eleven electron barriers with those metals, seven of them Cr's, were then 0.77 eV off, or 0.43 without Cr on BN, which was 2.2 eV too low. Three more were stopped unfinished.", "properties": {"electron barrier": {"bar": "missed, with an error in a change of substrate of 0.63 eV, against a bar of 0.40 and 1.31 for predicting no change", "least_change_taken_as_resolved": "0.65 eV"}, "hole barrier": {"bar": "missed, with an error in a change of substrate of 0.80 eV, against a bar of 0.40 and 1.71 for predicting no change", "least_change_taken_as_resolved": "0.8 eV"}}, "failed": {"a barrier's change between two metals on one substrate": "an error of 0.44 eV, against a bar of 0.40 and 0.38 for predicting no change", "work of separation": "an error in a change of 1.04 J/m², against a bar of 0.45 and 0.54 for predicting no change"}}, "known_limit": "Against measurements of liquid metals on crystals with a gap, this method's works of separation did worse than predicting no change. They are those of ideal, clean faces, and can be many times the measured ones, above all on diamond, SiC and nitrides.", "warnings": ["Nothing tests whether the two crystals would react, or whether this interface could be grown. Other faces, endings or oxygen contents can give very different values."], "caution": "Some of these results are doubtful; see the notes after them.", "substrate": {"formula": "MgBe2N2", "space_group": "P-3m1", "lattice_lengths_A": [2.937, 2.937, 5.053], "face": "(10-11)", "cells_in_the_ending": 1, "outer_planes_before_relaxing": "Be, MgN₂ at 0.7 Å, Be at 1.3 Å, Be at 2.3 Å", "hse06_gap_eV": 5.43, "r2scan_rvv10_gap_without_spin_orbit_coupling_eV": 4.77, "spin_orbit_coupling_included": false, "bare_ionisation_energy_eV": 4.78, "bare_electron_affinity_eV": -0.65}, "film": {"formula": "NbAs2", "space_group": "C2/m", "lattice_lengths_A": [9.362, 3.405, 7.82], "face": "(001)", "cells_in_the_ending": 1, "outer_planes_before_relaxing": "Nb, As at 0.6 Å, As at 2.1 Å, Nb at 2.7 Å", "note": "The lattice lengths are the unstrained crystal's, and the bare levels the strained film's.", "bare_work_function_eV": 3.99}, "fit": "5 cells of NbAs₂(001) on 5 of MgBe₂N₂(10-11), with [1-30] along [1-10-1], in 83.1 Å² and 235 atoms; the film is strained by +4.7% and −0.4% in the plane and −1.3% along its normal", "values": {"electron_barrier_eV": 3.38, "hole_barrier_eV": 2.05, "work_of_separation_J_per_m2": 1.06, "shortest_distance_across_A": 2.44, "interface_dipole_eV": 1.26}, "standard_errors": {}, "definitions": {"electron_barrier_eV": "The substrate's conduction edge less the Fermi level.", "hole_barrier_eV": "The Fermi level less the substrate's valence edge.", "work_of_separation_J_per_m2": "The energy to part the interface into two relaxed slabs, with the film still strained.", "shortest_distance_across_A": "The shortest distance between an atom of the substrate and one of the film.", "interface_dipole_eV": "How far joining raises the film's levels against the substrate's, from where a common vacuum level puts them."}, "search": ["the learned potential PET-MAD, with D3's dispersion, relaxed 48 placings of 3 pairs of endings, and has a work of separation of 1.46 J/m² for this one", "MgBe₂N₂ ends, before relaxing and in one cell of its face, in Be, MgN₂ at 0.7 Å, Be at 1.3 Å, Be at 2.3 Å", "NbAs₂ ends, before relaxing and in one cell of its face, in Nb, As at 0.6 Å, As at 2.1 Å, Nb at 2.7 Å"], "other_endings": ["in the same DFT with NbAs₂ ending in As, As at 0.4 Å, Nb at 2.3 Å, As at 2.9 Å, which ranks 0.64 J/m² behind: electron barrier 4.84 eV, hole barrier 0.58 eV, dipole +0.94 eV and work of separation 0.40 J/m² (its joined cell's furthest atom, of As, moved 0.79 Å; less sure, for charge in r²SCAN's own bands)", "in the same DFT with NbAs₂ ending in As, Nb at 1.9 Å, As at 2.5 Å, which ranks 0.76 J/m² behind: electron barrier 4.80 eV, hole barrier 0.62 eV, dipole +1.07 eV and work of separation 0.38 J/m² (its joined cell's furthest atom, of As, moved 1.02 Å; less sure, for charge in r²SCAN's own bands and a rearranged bare slab)"], "bonding": "shortest distance across 2.44 Å (Nb–N, the film's atom first); contacts within 1.17 times their covalent radii and 0.7 Å of both atoms' shortest: Nb–N 4.8 per nm² at 2.44–2.55 Å, Nb–Be 8.4 per nm² at 2.45–2.97 Å, As–Be 1.2 per nm² at 2.51 Å, As–Mg 2.4 per nm² at 2.75–2.81 Å, Nb–Mg 7.2 per nm² at 2.84–3.26 Å", "structure": {"cell_A": [[-4.406, -5.657, 0.0], [10.28, -5.657, 0.0], [0.0, 0.0, 43.2]], "symbols": "Be N Mg N Be Be N Mg N Be Be N Mg N Be Be N Mg N Be Be N Mg N Be Be N Mg N Be Be N Mg N Be Be N Mg N Be Be N Mg N Be Be N Mg N Be Be N Mg N Be Be N Mg N Be Be N Mg N Be Be N Mg N Be Be N Mg N Be Be N Mg N Be Be N Mg N Be Be N Mg N Be Be N Mg N Be Be N Mg N Be Be N Mg N Be Be N Mg N Be Be N Mg N Be Be N Mg N Be Be N Mg N Be Be N Mg N Be Be N Mg N Be Be N Mg N Be Be N Mg N Be Be N Mg N Be Be N Mg N Be Be N Mg N Be Be N Mg N Be Be N Mg N Be Be N Mg N Be As As Nb As As Nb As As Nb As As Nb As As Nb As As Nb As As Nb As As Nb As As Nb As As Nb As As Nb As As Nb As As Nb As As Nb As As Nb As As Nb As As Nb As As Nb As As Nb As As Nb", "substrate_atoms": 175, "positions_from_the_learned_potential_A": [[-1.47, -3.62, 7.53], [-0.0, -2.84, 7.83], [8.81, -6.8, 7.91], [-1.47, -5.19, 8.14], [-0.0, -4.46, 8.68], [-0.0, -2.49, 9.58], [8.81, -7.35, 10.11], [0.0, -0.06, 10.25], [-0.0, -4.08, 10.4], [-1.47, -3.28, 10.92], [8.81, -7.01, 11.84], [0.0, -0.55, 12.38], [0.0, -4.57, 12.51], [-1.47, -2.95, 12.64], [0.0, -2.14, 13.18], [-0.0, -0.21, 14.11], [0.0, -5.06, 14.65], [-1.47, -3.43, 14.78], [-0.0, -1.8, 14.91], [8.81, -6.65, 15.45], [-0.0, -4.73, 16.38], [-1.47, -3.92, 16.93], [0.0, -2.29, 17.05], [8.81, -6.32, 17.18], [-1.47, -5.51, 17.73], [-1.48, -3.58, 18.64], [-0.01, -2.76, 19.13], [8.8, -6.8, 19.33], [-1.48, -5.17, 19.42], [0.04, -4.38, 19.89], [-0.01, -2.45, 20.84], [8.79, -7.41, 21.52], [-1.38, -5.74, 21.47], [0.05, -4.06, 21.51], [-1.33, -3.4, 22.07], [1.47, -3.62, 7.53], [2.94, -2.84, 7.83], [1.47, -1.14, 7.91], [1.47, -5.19, 8.14], [2.94, -4.46, 8.68], [2.94, -2.49, 9.58], [1.47, -1.7, 10.11], [-1.47, -5.72, 10.25], [2.94, -4.08, 10.4], [1.47, -3.28, 10.92], [1.47, -1.36, 11.84], [-1.47, -6.2, 12.38], [2.94, -4.57, 12.51], [1.47, -2.95, 12.64], [2.94, -2.14, 13.18], [-1.47, -5.87, 14.11], [2.94, -5.06, 14.65], [1.47, -3.43, 14.78], [2.94, -1.8, 14.91], [1.47, -0.99, 15.45], [2.94, -4.73, 16.38], [1.47, -3.92, 16.93], [2.94, -2.29, 17.05], [-2.94, -6.32, 17.18], [1.47, -5.51, 17.73], [1.49, -3.58, 18.62], [2.93, -2.8, 19.17], [1.45, -1.15, 19.3], [1.49, -5.17, 19.41], [2.93, -4.37, 19.99], [2.95, -2.41, 20.88], [1.47, -1.64, 21.41], [1.41, -5.71, 21.75], [2.94, -3.93, 21.81], [1.39, -3.21, 22.05], [5.87, -9.28, 7.53], [7.34, -8.49, 7.83], [5.87, -6.8, 7.91], [5.87, -10.85, 8.14], [-2.94, -4.46, 8.68], [7.34, -8.15, 9.58], [5.87, -7.35, 10.11], [7.34, -5.72, 10.25], [-2.94, -4.08, 10.4], [5.87, -8.93, 10.92], [5.87, -7.01, 11.84], [7.34, -6.2, 12.38], [-2.94, -4.57, 12.51], [5.87, -8.6, 12.64], [7.34, -7.79, 13.18], [7.34, -5.87, 14.11], [-2.94, -5.06, 14.65], [5.87, -9.09, 14.78], [7.34, -7.46, 14.91], [5.87, -6.65, 15.45], [-2.94, -4.73, 16.38], [5.87, -9.57, 16.93], [7.34, -7.94, 17.05], [5.87, -6.32, 17.18], [5.87, -11.16, 17.73], [5.85, -9.25, 18.68], [7.34, -8.47, 19.22], [5.87, -6.81, 19.34], [5.87, -10.83, 19.49], [-2.95, -4.39, 19.96], [7.33, -8.12, 20.95], [5.89, -7.34, 21.44], [-0.02, -0.12, 21.82], [-2.91, -4.07, 21.94], [5.82, -8.87, 22.29], [4.4, -3.62, 7.53], [1.47, -8.49, 7.83], [-0.0, -6.8, 7.91], [4.4, -5.19, 8.14], [5.87, -4.46, 8.68], [1.47, -8.15, 9.58], [-0.0, -7.35, 10.11], [1.47, -5.72, 10.25], [5.87, -4.08, 10.4], [4.41, -3.28, 10.92], [-0.0, -7.01, 11.84], [1.47, -6.2, 12.38], [5.87, -4.57, 12.51], [4.41, -2.95, 12.64], [1.47, -7.79, 13.18], [1.47, -5.87, 14.11], [5.87, -5.06, 14.65], [4.41, -3.43, 14.78], [1.47, -7.46, 14.91], [0.0, -6.65, 15.45], [5.87, -4.73, 16.38], [4.41, -3.92, 16.93], [1.47, -7.94, 17.05], [-0.0, -6.32, 17.18], [4.41, -5.51, 17.73], [4.41, -3.59, 18.65], [1.49, -8.43, 19.15], [0.02, -6.81, 19.27], [4.4, -5.16, 19.47], [5.87, -4.36, 19.98], [1.44, -8.06, 20.85], [0.01, -7.28, 21.28], [4.43, -5.61, 21.78], [5.86, -3.96, 21.66], [4.45, -3.08, 22.17], [2.94, -9.28, 7.53], [4.4, -8.49, 7.83], [2.94, -6.8, 7.91], [7.34, -5.19, 8.14], [4.4, -10.12, 8.68], [4.41, -8.15, 9.58], [2.94, -7.35, 10.11], [4.41, -5.72, 10.25], [4.41, -9.74, 10.4], [2.94, -8.93, 10.92], [2.94, -7.01, 11.84], [4.41, -6.2, 12.38], [4.41, -10.23, 12.51], [2.94, -8.6, 12.64], [4.41, -7.79, 13.18], [4.41, -5.87, 14.11], [8.81, -5.06, 14.65], [2.94, -9.09, 14.78], [4.41, -7.46, 14.91], [2.94, -6.65, 15.45], [4.41, -10.38, 16.38], [2.94, -9.57, 16.93], [4.41, -7.94, 17.05], [2.94, -6.32, 17.18], [7.34, -5.51, 17.73], [2.95, -9.24, 18.66], [4.39, -8.44, 19.23], [2.95, -6.78, 19.34], [7.34, -5.19, 19.47], [4.39, -10.04, 20.04], [4.42, -8.05, 20.96], [2.95, -7.25, 21.56], [7.28, -5.74, 21.62], [4.36, -9.72, 21.81], [2.88, -8.84, 22.13], [-0.19, -7.31, 35.67], [1.37, -5.46, 35.27], [0.74, -7.22, 33.21], [3.5, -6.88, 32.75], [1.03, -5.48, 31.16], [-0.92, -7.4, 30.63], [3.05, -6.94, 28.78], [0.59, -7.23, 28.42], [-0.45, -5.64, 26.51], [2.28, -5.35, 26.07], [0.13, -7.33, 24.31], [2.99, -7.0, 24.1], [-0.48, -3.91, 35.67], [1.07, -2.06, 35.27], [0.44, -3.83, 33.21], [3.2, -3.48, 32.75], [0.74, -2.09, 31.16], [-1.21, -4.0, 30.63], [2.75, -3.55, 28.78], [0.29, -3.84, 28.4], [-0.76, -2.23, 26.53], [1.99, -1.91, 26.02], [-0.14, -3.82, 24.39], [2.71, -3.68, 24.16], [4.8, -8.44, 35.67], [6.36, -6.59, 35.27], [5.73, -8.35, 33.21], [-1.79, -2.35, 32.75], [6.02, -6.61, 31.16], [4.07, -8.53, 30.63], [8.04, -8.07, 28.78], [5.61, -8.36, 28.45], [4.56, -6.76, 26.59], [7.3, -6.39, 26.01], [5.29, -8.35, 24.58], [7.96, -7.88, 23.93], [9.5, -6.18, 35.67], [6.65, -9.98, 35.27], [0.15, -0.43, 33.21], [-1.5, -5.74, 32.75], [6.32, -10.01, 31.16], [8.77, -6.27, 30.63], [-1.95, -5.81, 28.78], [0.01, -0.46, 28.42], [4.85, -10.13, 26.59], [-2.7, -4.09, 26.01], [9.92, -6.11, 24.53], [-2.12, -5.76, 24.16], [4.51, -5.04, 35.67], [1.66, -8.85, 35.27], [5.44, -4.96, 33.21], [8.2, -4.61, 32.75], [5.73, -3.22, 31.16], [3.78, -5.13, 30.63], [7.75, -4.68, 28.78], [5.31, -4.97, 28.43], [4.28, -3.38, 26.55], [2.57, -8.66, 26.04], [4.96, -5.11, 24.5], [7.81, -4.56, 24.11]], "relaxed_positions_A": [[-1.47, -3.62, 7.53], [-0.0, -2.84, 7.83], [8.81, -6.8, 7.91], [-1.47, -5.19, 8.14], [-0.0, -4.46, 8.68], [-0.0, -2.49, 9.58], [8.81, -7.35, 10.11], [0.0, -0.06, 10.25], [0.0, -4.08, 10.4], [-1.47, -3.28, 10.92], [8.81, -7.01, 11.84], [0.0, -0.55, 12.38], [0.0, -4.57, 12.51], [-1.47, -2.95, 12.64], [0.0, -2.14, 13.18], [0.0, -0.21, 14.11], [0.0, -5.06, 14.65], [-1.47, -3.43, 14.78], [0.0, -1.8, 14.91], [8.81, -6.65, 15.45], [0.0, -4.73, 16.38], [-1.47, -3.92, 16.93], [0.0, -2.29, 17.05], [8.81, -6.32, 17.18], [-1.47, -5.51, 17.73], [-1.47, -3.58, 18.65], [-0.02, -2.76, 19.16], [8.81, -6.8, 19.34], [-1.48, -5.18, 19.44], [0.03, -4.38, 19.92], [-0.01, -2.45, 20.88], [8.78, -7.41, 21.6], [-1.37, -5.77, 21.53], [0.04, -4.06, 21.54], [-1.33, -3.42, 22.13], [1.47, -3.62, 7.53], [2.94, -2.84, 7.83], [1.47, -1.14, 7.91], [1.47, -5.19, 8.14], [2.94, -4.46, 8.68], [2.94, -2.49, 9.58], [1.47, -1.7, 10.11], [-1.47, -5.72, 10.25], [2.94, -4.08, 10.4], [1.47, -3.28, 10.92], [1.47, -1.36, 11.84], [-1.47, -6.2, 12.38], [2.94, -4.57, 12.51], [1.47, -2.95, 12.64], [2.94, -2.14, 13.18], [-1.47, -5.87, 14.11], [2.94, -5.06, 14.65], [1.47, -3.43, 14.78], [2.94, -1.8, 14.91], [1.47, -0.99, 15.45], [2.94, -4.73, 16.38], [1.47, -3.92, 16.93], [2.94, -2.29, 17.05], [-2.94, -6.32, 17.18], [1.47, -5.51, 17.73], [1.49, -3.59, 18.63], [2.93, -2.8, 19.18], [1.45, -1.15, 19.33], [1.49, -5.17, 19.43], [2.93, -4.37, 19.99], [2.95, -2.42, 20.89], [1.47, -1.65, 21.44], [1.4, -5.71, 21.74], [2.92, -3.95, 21.82], [1.4, -3.24, 22.05], [5.87, -9.28, 7.53], [7.34, -8.49, 7.83], [5.87, -6.8, 7.91], [5.87, -10.85, 8.14], [-2.94, -4.46, 8.68], [7.34, -8.15, 9.58], [5.87, -7.35, 10.11], [7.34, -5.72, 10.25], [-2.94, -4.08, 10.4], [5.87, -8.93, 10.92], [5.87, -7.01, 11.84], [7.34, -6.2, 12.38], [-2.94, -4.57, 12.51], [5.87, -8.6, 12.64], [7.34, -7.79, 13.18], [7.34, -5.87, 14.11], [-2.94, -5.06, 14.65], [5.87, -9.09, 14.78], [7.34, -7.46, 14.91], [5.87, -6.65, 15.45], [-2.94, -4.73, 16.38], [5.87, -9.57, 16.93], [7.34, -7.94, 17.05], [5.87, -6.32, 17.18], [5.87, -11.16, 17.73], [5.85, -9.25, 18.69], [7.35, -8.47, 19.24], [5.87, -6.81, 19.36], [5.87, -10.83, 19.49], [-2.95, -4.41, 19.95], [7.34, -8.12, 20.99], [5.91, -7.36, 21.48], [-0.01, -0.13, 21.9], [-2.9, -4.07, 22.02], [5.82, -8.9, 22.28], [4.4, -3.62, 7.53], [1.47, -8.49, 7.83], [-0.0, -6.8, 7.91], [4.4, -5.19, 8.14], [5.87, -4.46, 8.68], [1.47, -8.15, 9.58], [-0.0, -7.35, 10.11], [1.47, -5.72, 10.25], [5.87, -4.08, 10.4], [4.41, -3.28, 10.92], [0.0, -7.01, 11.84], [1.47, -6.2, 12.38], [5.87, -4.57, 12.51], [4.41, -2.95, 12.64], [1.47, -7.79, 13.18], [1.47, -5.87, 14.11], [5.87, -5.06, 14.65], [4.41, -3.43, 14.78], [1.47, -7.46, 14.91], [0.0, -6.65, 15.45], [5.87, -4.73, 16.38], [4.41, -3.92, 16.93], [1.47, -7.94, 17.05], [0.0, -6.32, 17.18], [4.41, -5.51, 17.73], [4.41, -3.59, 18.65], [1.5, -8.43, 19.16], [0.02, -6.81, 19.28], [4.4, -5.17, 19.47], [5.87, -4.37, 19.99], [1.43, -8.08, 20.86], [0.01, -7.31, 21.3], [4.45, -5.62, 21.8], [5.86, -3.97, 21.65], [4.45, -3.14, 22.16], [2.94, -9.28, 7.53], [4.4, -8.49, 7.83], [2.94, -6.8, 7.91], [7.34, -5.19, 8.14], [4.4, -10.12, 8.68], [4.41, -8.15, 9.58], [2.94, -7.35, 10.11], [4.41, -5.72, 10.25], [4.41, -9.74, 10.4], [2.94, -8.93, 10.92], [2.94, -7.01, 11.84], [4.41, -6.2, 12.38], [4.41, -10.23, 12.51], [2.94, -8.6, 12.64], [4.41, -7.79, 13.18], [4.41, -5.87, 14.11], [8.81, -5.06, 14.65], [2.94, -9.09, 14.78], [4.41, -7.46, 14.91], [2.94, -6.65, 15.45], [4.41, -10.38, 16.38], [2.94, -9.57, 16.93], [4.41, -7.94, 17.05], [2.94, -6.32, 17.18], [7.34, -5.51, 17.73], [2.95, -9.24, 18.67], [4.4, -8.44, 19.25], [2.95, -6.78, 19.35], [7.35, -5.19, 19.47], [4.4, -10.04, 20.06], [4.41, -8.06, 21.0], [2.96, -7.24, 21.61], [7.28, -5.7, 21.65], [4.36, -9.7, 21.82], [2.85, -8.83, 22.17], [-0.24, -7.18, 35.75], [1.32, -5.33, 35.35], [0.69, -7.09, 33.29], [3.45, -6.74, 32.83], [0.98, -5.35, 31.24], [-0.97, -7.27, 30.71], [3.0, -6.81, 28.86], [0.51, -7.11, 28.47], [-0.51, -5.5, 26.58], [2.25, -5.21, 26.05], [0.14, -7.11, 24.36], [2.95, -6.97, 24.1], [-0.53, -3.78, 35.75], [1.02, -1.93, 35.35], [0.39, -3.7, 33.29], [3.15, -3.35, 32.83], [0.69, -1.96, 31.24], [-1.26, -3.87, 30.71], [2.7, -3.42, 28.86], [0.21, -3.71, 28.48], [-0.84, -2.09, 26.6], [1.96, -1.77, 26.11], [-0.17, -3.67, 24.45], [2.72, -3.42, 24.19], [4.76, -8.31, 35.75], [6.31, -6.46, 35.35], [5.68, -8.22, 33.29], [-1.84, -2.22, 32.83], [5.97, -6.48, 31.24], [4.02, -8.4, 30.71], [7.99, -7.94, 28.86], [5.52, -8.22, 28.53], [4.48, -6.66, 26.63], [7.26, -6.28, 26.08], [5.28, -8.26, 24.65], [7.91, -7.7, 23.87], [9.45, -6.05, 35.75], [6.61, -9.85, 35.35], [0.1, -0.3, 33.29], [-1.55, -5.61, 32.83], [6.27, -9.88, 31.24], [8.72, -6.14, 30.71], [-2.0, -5.68, 28.86], [-0.06, -0.34, 28.5], [4.8, -10.01, 26.66], [-2.72, -3.92, 26.07], [9.9, -6.01, 24.61], [-2.16, -5.62, 24.25], [4.46, -4.91, 35.75], [1.61, -8.72, 35.35], [5.39, -4.83, 33.29], [8.15, -4.48, 32.83], [5.68, -3.09, 31.24], [3.73, -5.0, 30.71], [7.7, -4.55, 28.86], [5.21, -4.84, 28.49], [4.19, -3.25, 26.58], [2.58, -8.57, 26.13], [4.89, -4.99, 24.5], [7.85, -4.48, 24.16]], "largest_force_eV_per_A": 0.045}, "notes_on_the_results": {"warnings": ["NbAs₂ has few states at its Fermi level, which its faces, strain or doping can therefore move, and it's calculated without spin–orbit coupling."]}, "run_times": ["structure search with the learned potential PET-MAD and D3 (235 atoms): 420 s on 16 vCPUs (Intel Xeon).", "r²SCAN+rVV10 potentials and edges of a bulk crystal in our DFT code (5 atoms): 4 s on 16 vCPUs (AMD EPYC).", "HSE06 band edges of a bulk crystal in our DFT code (5 atoms): 5 s on 16 vCPUs (AMD EPYC).", "r²SCAN+rVV10 relaxation of a slab in our DFT code, 7 runs (60 to 235 atoms): 52 to 1,912 s each on 16 vCPUs (AMD EPYC, Intel Xeon).", "r²SCAN+rVV10 single point of a slab in our DFT code, 3 runs (235 atoms): 633 to 827 s each on 60 vCPUs (AMD EPYC, Intel Xeon).", "r²SCAN+rVV10 single point of a slab in our DFT code, 4 runs (60 to 175 atoms): 134 to 385 s each on 16 vCPUs (AMD EPYC, Intel Xeon)."]}